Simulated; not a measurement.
{"formula": "Li3CmTe3", "space_group": "R-3", "property": "orbital make-up of the electronic states", "method": {"name": "r²SCAN+rVV10, with Löwdin's projections of the states", "program": "our DFT code", "known_error": "In our tests on 61 crystals, our DFT code and VASP agreed within 0.05 eV on a centre and 1 point on a share nine times in ten, but another choice of orbitals often changes a share by 10 to 60% of itself, and typically moves a centre by 0.1 eV, or by 0.3 for an early metal's d and 0.7 for a metal's p."}, "notes": ["Our DFT code projects the states on free atoms' orbitals, made orthogonal by Löwdin's method, and our own script averages over energy, so counts and shares are approximate.", "A shell's centre is the mean energy of the middle 80% of its filled states, over all its element's atoms, and its marks are the means around their 10% and 90% points. Its count includes its share of the bonds, so a formally empty shell has one too.", "Energies are from the valence-band top, and states are counted down to −12 eV, or −17 for Cm 6d, Te 5s and Te 5p. A shell may have gaps between its marks, so its centre is a mean and needn't be a level. Weight in a distant band can pull a mark far out, and the centre too.", "In reality the 5f states of Cm are much changed by spin–orbit coupling and by correlation, which are left out, so their figures are only a rough guide.", "The shares of the highest filled and the lowest empty state are means over any states that are degenerate with them. Those within 0.3 eV can differ, since a flatter band nearby can outweigh that state.", "The rest of the states lies in shells that aren't named, such as most elements' outer s, or in no orbital, as between the atoms. Most metals' empty p shells aren't projected on, so their neighbours' counts and shares take in part of that weight.", "The d shell of Cm is wide enough to take in part of the neighbours' states, so its weight in the filled states can be too high.", "These states are calculated without spin–orbit coupling, which would split Te 5p.", "The remaining notes are on the crystal's structure and ground state.", "Nearly all the compounds of Cm from which the hull is built are copies of like elements' compounds, so a missing competing phase is likelier than usual.", "The gap in r²SCAN+rVV10 is typically 20 to 30% too narrow, by our tests.", "With spin–orbit coupling a gap in r²SCAN+rVV10 is usually too narrow, so it needn't be nearer the real one than the gap without.", "r²SCAN+rVV10 can choose the wrong magnetic order, or give one to a crystal that really has none."], "values": {"filled_shells": {"Cm 6d": {"electrons_per_atom": 2.0, "centre_eV": null, "lower_mark_eV": null, "upper_mark_eV": -1.0}, "Cm 5f": {"electrons_per_atom": 7.2, "centre_eV": -3.1, "lower_mark_eV": -3.2, "upper_mark_eV": -2.7}, "Te 5s": {"electrons_per_atom": 1.7, "centre_eV": -10.07, "lower_mark_eV": -10.4, "upper_mark_eV": -9.6}, "Te 5p": {"electrons_per_atom": 4.9, "centre_eV": -1.6, "lower_mark_eV": -2.9, "upper_mark_eV": -0.5}}, "shares_within_0.3_eV_of_the_valence_band_top_percent": {"Te 5p": 89, "Cm 5f": 7, "Cm 6d": 2, "the rest": 2}, "shares_within_0.3_eV_of_the_conduction_band_bottom_percent": {"Cm 5f": 89, "Cm 6d": 6, "Te 5p": 2, "the rest": 3}, "shares_of_the_highest_filled_state_percent": {"Te 5p": 88, "Cm 5f": 10, "the rest": 1}, "shares_of_the_lowest_empty_state_percent": {"Cm 5f": 80, "Cm 6d": 13, "Te 5p": 2, "the rest": 5}}, "structure": {"cell": {"a": 7.888, "c": 21.867}, "sites": [["Li", "18f", 0.0058, 0.317, 0.1223], ["Cm", "6c", 0, 0, 0.3341], ["Te", "18f", 0.0032, 0.3527, 0.9177]], "relaxed_in": "r²SCAN+rVV10", "starting_structure": "a guess, made by putting other elements into another crystal's structure, with its cell estimated from like compounds, by learned potentials and a fit to DFT's volumes"}, "ground_state": {"method": "r²SCAN+rVV10", "program": "our DFT code", "energy_above_hull_meV_per_atom": 25, "magnetic_order": "antiferromagnetic"}, "notes_on_the_results": {"notes": ["Part of Cm 6d lies far down, among the s bands, which pull its lower mark down to −9.9 eV, and can pull its centre too, which comes out at −2.76 eV, so neither is given as a value."]}, "run_times": {"this_property": ["Our DFT code, r²SCAN+rVV10 single point with density of states (14 atoms, 4×4×4 k-mesh, 9×9×9 k-mesh for the density of states, spin-polarised): 2.5 min on 16 vCPUs (Intel Xeon)."]}}